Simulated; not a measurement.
{"formula": "Sr5Sn3F", "space_group": "I4/mcm", "property": "Bader charges", "method": {"name": "r²SCAN, with Bader's analysis of the density", "program": "our DFT code", "known_error": "In our tests on over 100 crystals, our DFT code's and VASP's mean charges of an element differed by 0.01 e in the median, and by about 0.3 e at most, in perchlorates, where our DFT code's match a calculation with all the electrons."}, "notes": ["Sites are numbered by element in the order of the structure's list, and are given only where an element's atoms differ by 0.05 e or more.", "A Bader charge is not an oxidation state: in a salt it's usually smaller, and in an alloy it also counts how the atoms share the space.", "Our own script averages the atoms' charges, and gives any maximum of the density on a bond between two like atoms of a non-metal or metalloid to those atoms.", "Electrons between the atoms, as in an electride, count as an atom's unless the density has a maximum there.", "The values leave out spin–orbit coupling."], "caution": "The crystal's structure or ground state is in some doubt; see the notes after the results.", "structure": {"cell": {"a": 8.583, "c": 16.093}, "sites": [["Sr", "4c", 0, 0, 0], ["Sr", "16l", 0.1614, 0.6614, 0.1524], ["Sn", "4a", 0, 0, 0.25], ["Sn", "8h", 0.3795, 0.8795, 0], ["F", "4b", 0, 0.5, 0.25]], "relaxed_in": "r²SCAN", "starting_structure": "a guess, made by putting other elements into another crystal's structure, and relaxing or resizing it with learned potentials"}, "values": {"mean_charges_e": {"Sr": 1.36, "Sn": -1.96, "F": -0.92}, "charges_of_unlike_sites_e": {"Sr1": 1.3, "Sr2": 1.37, "Sn1": -2.42, "Sn2": -1.73}, "mean_basin_volumes_Å3": {"Sr": 22.4, "Sn": 56.0, "F": 16.6}}, "ground_state": {"method": "r²SCAN", "program": "our DFT code", "energy_above_hull_meV_per_atom": 0, "magnetic_order": "ferromagnetic", "kind_of_order_is_decided_in_this_method": false}, "notes_on_the_results": {"notes": ["The remaining notes are on the crystal's structure and ground state.", "The magnetic order is undecided, since a rougher run with opposed spins, which are slight within the atomic spheres, ended near or below parallel spins and wasn't followed up. DFT often gives a metal weak moments that the real one lacks, so this one's may not be real."]}, "run_times": {"this_property": ["Our DFT code, r²SCAN single point with Bader charges (18 atoms, 147 k-points, spin-polarised): 52 s on 16 vCPUs (AMD EPYC)."]}}